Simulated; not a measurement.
{"property": "binding of a point defect to a dislocation", "host": "Ta", "host_structure": "bcc", "dislocation": "⟨100⟩ edge dislocation", "burgers_vector": "⟨100⟩, 3.28 Å long", "line": "⟨011⟩", "glide_plane": "{011}", "defect": "Ni in place of Ta", "series": ["Substitutes for Ta, and its vacancy, at the ⟨100⟩ edge dislocation in Ta, by defect", "Ni in place of Ta at the dislocations of Ta, by dislocation", "Substitutional Ni at the ⟨100⟩ edge dislocation in bcc elements, by host"], "definition": "The defect's energy in the perfect crystal less that at its best place found at the core, each over the same cell without it, so that a positive value means attraction. The defect is defined by the atoms added and removed, and may take any shape.", "cell": "A periodic cell of 408 atoms, 9.3 Å long along the line, has two straight dislocations of opposite sign. Each lies 19 Å from the nearest other, and the cell was strained to cancel its mean normal stresses across the line, which leaves shear stresses of up to 0.1 GPa. One dislocation takes the defect.", "method": "Plane-wave PAW DFT in our DFT code, at 0 K, with no vibrations or spin–orbit coupling. Every run has a cutoff of 330 eV (the middle of its fade, and below the program's default for many elements), with our DFT code's larger frozen core for Ta, and Gaussian smearing of 0.25 eV. PBEsol relaxed the structures, at its own lattice. The values in r²SCAN and RPBE are single points on those, scaled to each one's own volume. Each supercell's energy follows our DFT code's search for lower electronic states, magnetic ones included. The reference is a perfect supercell of 252 atoms with the same length along the line. Forces are under 0.02 eV/Å, with the atoms over 11 Å across the line from the defect held, on a 1×1×2 k-mesh that is shifted by a quarter step. Half-shifted meshes of 2×2×7 and 3×3×7 in the two cells, run from the same moments with no new search, change PBEsol's binding by +0.01 eV, which is added to each method's value. They also decide between places within 0.08 eV.", "search": "At the core the learned potential PET-OMat made 47 relaxations, from unlike sites and from random leaps. DFT relaxed 4 structures: the lowest of those and some sites picked for their strain or bonding. The perfect crystal was searched likewise, with 1 in DFT.", "known_errors": "This kind of calculation narrowly missed its check against measurements. r²SCAN gave 9 of 13 bindings within a factor of 1.5 (median error 18%), while H in Al, N in Fe, O in Ta and Ag in Al were 36 to 70% too weak. Differences between like cases had 13 of 16 signs right, but a median error of 53%, where 50% was allowed. That covers only the hosts Al, Fe, Ni, Cu, Ag, Ta and W. In a test with embedded-atom potentials, this cell bound a vacancy 25% more strongly in W and 1% more strongly in Fe than a cell over twice as wide. In 5 DFT repeats, a line at least half as long again changed the binding by 0.015 eV (3%) on average. In 11 random cases, a search twice as wide and from another seed changed none by over 0.03 eV (3%). On nine bindings in Al, Cu, Mo and W, eight of them in smaller cells, r²SCAN in VASP differed by 0.012 eV (2%) on average, and by at most 0.035 eV (9%). On 27 in Al, Nb and Ta it differed by 0.029 eV (4%) on average, and most for Fe, whose moments differed too: by 0.12 eV (14%) in Ta, and by 0.23 eV in Nb, where our DFT code found no binding. In 58 tests of r²SCAN, PBEsol and RPBE on small cells, these settings gave forces within 0.5% of those at 600 eV with the default cores.", "binding_energy_eV": {"PBEsol": 1.76, "r²SCAN": 1.84, "RPBE": 1.62}, "agreement": "All find attraction. They span 0.22 eV, or 13% of their mean size.", "by_place": {"about": "PBEsol's binding at each unlike place that it relaxed, on the relaxations' mesh, plus the finer meshes' change of the best place's binding. So the other rows can be 0.1 eV off.", "columns": ["x from the core's middle (Å)", "y", "the clean site's volume (% over the crystal's)", "nearest atoms", "binding (eV)"], "rows": [[0.4, -1.3, -9.6, "11 Ta at 2.51–3.09 Å", 1.76], [-1.2, -1.3, -3.0, "9 Ta at 2.48–2.87 Å", 1.69], [-13.6, -0.2, 0.0, "14 Ta at 2.78–3.30 Å", -0.02, "between the dislocations"], [1.4, 1.6, 23.6, "6 Ta at 2.50–3.11 Å", -0.3]]}, "structures_in_PBEsol": {"about": "Of the main states. Atoms are given in Å from the guest, with z along the line, and at the core y normal to {011}. The crystal's nearest neighbours are 2.84 Å apart. A Löwdin charge depends on its basis, and suits only a comparison of the two places.", "clean_core": {"atoms_unlike_the_crystal's_by_common_neighbour_analysis_in_4.64_ang_of_line": {"other": 10}}, "at_the_core": {"ang_from_the_core's_middle": 1.4, "side": "the extra half-plane's (compressed)", "clean_site's_Voronoi_volume_percent_over_the_crystal's": -9.6, "nearest_atoms": "11 Ta at 2.51–3.09 Å", "ang_off_its_site": 0.18, "host_atoms_that_moved_over_0.3_bonds": 0, "Lowdin_charge_e": 0.51, "moment_added_to_the_cell_muB": 0.0, "atoms": ["Ni 0.00 0.00 0.00", "Ta 1.55 -1.97 0.00", "Ta -1.57 -1.98 0.00", "Ta 0.02 2.62 0.00", "Ta -1.36 0.39 2.20", "Ta -1.36 0.39 -2.20", "Ta 1.31 0.49 2.23", "Ta 1.31 0.49 -2.24", "Ta 2.78 0.65 0.00", "Ta -2.80 0.65 0.00", "Ta 0.00 -2.04 2.32", "Ta 0.00 -2.04 -2.32", "Ta 3.04 -1.80 2.31", "Ta 3.04 -1.80 -2.31", "Ta -3.08 -1.83 2.31"]}, "in_the_perfect_crystal": {"nearest_atoms": "14 Ta at 2.79–3.29 Å", "ang_off_its_site": 0.0, "host_atoms_that_moved_over_0.3_bonds": 0, "Lowdin_charge_e": 0.5, "moment_added_to_the_cell_muB": 0.0, "atoms": ["Ni 0.00 0.00 0.00", "Ta 1.61 2.28 0.00", "Ta -1.61 -2.28 0.00", "Ta -1.61 2.28 0.00", "Ta 1.61 -2.28 0.00", "Ta 1.61 0.00 2.29", "Ta -1.61 0.00 -2.29", "Ta -1.61 0.00 2.29", "Ta 1.61 0.00 -2.29", "Ta 3.28 0.00 0.00", "Ta -3.29 0.00 0.00", "Ta 0.00 2.32 2.33", "Ta 0.00 -2.32 -2.33", "Ta 0.00 -2.32 2.33", "Ta 0.00 2.32 -2.33"]}}, "run_times": ["PBEsol relaxation of the host alone in the dipole's cell, with a search for lower electronic states, in our DFT code (408 atoms): 94 s on one H100.", "a search of a defect's sites and shapes, with the learned potential PET-OMat, 2 runs (252 to 408 atoms): 74 to 127 s each on 16 vCPUs (AMD EPYC).", "PBEsol relaxation of the defect in the dipole's cell, with a search for lower electronic states, in our DFT code, 4 runs (408 atoms): 91 to 100 s each on one H100.", "PBEsol relaxation of the host after the guest has left, in the dipole's cell, with a search for lower electronic states, in our DFT code (408 atoms): 102 s on one H100.", "PBEsol single point of the host alone in the dipole's cell, on a finer mesh, in our DFT code (408 atoms): 31 s on one H100.", "PBEsol single point of the defect in the dipole's cell, on a finer mesh, in our DFT code, 2 runs (408 atoms): 32 s each on one H100.", "r²SCAN single point of the defect in the dipole's cell, with a search for lower electronic states, in our DFT code (408 atoms): 135 s on one H100.", "r²SCAN single point of the host alone in the dipole's cell, with a search for lower electronic states, in our DFT code (408 atoms): 131 s on one H100.", "RPBE single point of the defect in the dipole's cell, with a search for lower electronic states, in our DFT code (408 atoms): 74 s on one H100.", "RPBE single point of the host alone in the dipole's cell, with a search for lower electronic states, in our DFT code (408 atoms): 87 s on one H100.", "PBEsol relaxation of the host alone in the perfect supercell, with a search for lower electronic states, in our DFT code (252 atoms): 33 s on one H100.", "PBEsol relaxation of the defect in the perfect supercell, with a search for lower electronic states, in our DFT code (252 atoms): 36 s on one H100.", "PBEsol single point of the host alone in the perfect supercell, on a finer mesh, in our DFT code (252 atoms): 27 s on one H100.", "PBEsol single point of the defect in the perfect supercell, on a finer mesh, in our DFT code (252 atoms): 25 s on one H100.", "r²SCAN single point of the defect in the perfect supercell, with a search for lower electronic states, in our DFT code (252 atoms): 60 s on one H100.", "r²SCAN single point of the host alone in the perfect supercell, with a search for lower electronic states, in our DFT code (252 atoms): 57 s on one H100.", "RPBE single point of the defect in the perfect supercell, with a search for lower electronic states, in our DFT code (252 atoms): 33 s on one H100.", "RPBE single point of the host alone in the perfect supercell, with a search for lower electronic states, in our DFT code (252 atoms): 38 s on one H100."]}